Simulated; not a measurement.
{"material": "amorphous Si₆₄Al₃₆ oxide", "family": "silicate, aluminate and oxynitride glasses", "design": {"Al": 36, "Mg": 0, "Sr": 0, "La": 0, "Y": 0, "Sc": 0, "Ta": 0, "Ti": 0, "nitrogen": 0}, "nominal_atomic_percent": {"Si": 22.7, "Al": 12.77, "O": 64.54}, "method": "One small cell of this glass, which a learned potential quenched from the melt. r²SCAN in the DFT code relaxed the atoms without spin, in a cell whose volume the potential had set, and HSE06 was run on the result. A gap lies between a cell's highest filled and lowest empty levels at Γ, so tail and defect states count. The formation energy is from the elements' crystals and O₂ and N₂ molecules, with no correction. The quench is many orders of magnitude faster than any real melt's, and the glass has no hydrogen or pores, so a deposited film may be denser or lighter. This composition may crystallise or unmix when it is really melted.", "check_against_measurements": "None of these values has been checked against measurements.", "atoms_in_the_cell": {"Al": 10, "O": 51, "Si": 18}, "shows_crystalline_order": false, "formation_energy_ev_per_atom": -2.92, "r2scan_gap_ev": 4.424, "hse06_gap_ev": 5.535, "relaxation": {"converged": true, "steps": 6, "energy_change_ev": -0.092, "largest_force_left_ev_per_angstrom": 0.052}, "structure_from_the_learned_potential": {"cubic_cell_side_angstrom": 10.375, "positions_angstrom": {"Al": [[4.486, 7.604, 3.277], [0.602, 5.317, 6.346], [7.22, 0.74, 7.729], [5.72, 3.173, 8.974], [4.513, 10.137, 5.262], [7.098, 1.035, 2.235], [8.277, 1.83, 5.455], [1.532, 6.503, 4.215], [5.786, 5.69, 5.318], [3.123, 7.395, 6.161]], "O": [[4.033, 9.479, 3.708], [9.172, 6.163, 0.902], [0.828, 2.629, 3.155], [1.852, 9.589, 2.172], [4.557, 6.426, 6.728], [9.456, 2.996, 5.128], [8.697, 0.442, 6.658], [7.506, 7.06, 8.203], [9.773, 8.711, 1.369], [4.375, 1.454, 5.368], [1.839, 3.114, 9.126], [1.111, 5.759, 9.003], [7.472, 8.146, 0.09], [4.765, 2.578, 7.667], [9.466, 5.488, 7.093], [6.03, 4.845, 8.575], [5.402, 3.994, 5.423], [3.276, 9.272, 6.437], [8.87, 9.323, 4.566], [3.96, 0.527, 1.305], [6.639, 9.647, 8.403], [3.14, 2.963, 1.92], [3.203, 7.039, 4.383], [5.65, 6.535, 3.829], [3.548, 5.279, 8.905], [1.638, 7.677, 0.395], [1.796, 0.507, 8.467], [0.656, 4.952, 4.527], [4.06, 8.164, 1.684], [1.421, 6.867, 5.973], [7.346, 6.176, 5.806], [9.872, 1.678, 9.18], [7.314, 2.093, 8.949], [9.865, 7.797, 9.337], [6.869, 9.677, 2.636], [5.73, 2.074, 2.358], [9.162, 4.257, 2.749], [6.786, 1.927, 6.384], [8.206, 1.291, 0.948], [1.898, 4.384, 6.95], [6.226, 9.634, 5.303], [0.802, 4.224, 1.14], [4.902, 2.699, 0.002], [1.884, 8.221, 8.195], [0.843, 7.225, 2.887], [9.191, 8.04, 6.703], [7.751, 1.114, 3.961], [8.772, 3.723, 0.126], [0.691, 9.798, 6.293], [1.273, 1.601, 0.665], [5.204, 7.414, 9.073]], "Si": [[1.881, 9.654, 7.394], [7.362, 9.821, 4.149], [2.142, 4.57, 8.517], [4.91, 5.973, 8.349], [4.451, 2.104, 1.4], [9.489, 9.452, 6.068], [3.486, 9.614, 2.122], [1.125, 1.695, 9.414], [0.941, 8.32, 1.734], [8.994, 7.695, 0.356], [10.186, 3.675, 3.879], [1.543, 2.843, 1.697], [6.676, 8.147, 9.034], [9.576, 4.636, 1.208], [5.224, 2.579, 6.138], [8.368, 6.636, 6.925], [1.044, 7.342, 9.317], [8.573, 2.177, 10.054]]}}, "structure_relaxed_by_dft": {"cubic_cell_side_angstrom": 10.375, "positions_angstrom": {"Al": [[4.514, 7.614, 3.242], [0.619, 5.304, 6.354], [7.225, 0.741, 7.715], [5.703, 3.177, 8.976], [4.506, 10.168, 5.221], [7.091, 1.003, 2.241], [8.272, 1.844, 5.436], [1.541, 6.513, 4.215], [5.822, 5.701, 5.274], [3.151, 7.383, 6.127]], "O": [[4.042, 9.488, 3.683], [9.185, 6.167, 0.89], [0.834, 2.635, 3.147], [1.834, 9.578, 2.189], [4.567, 6.433, 6.726], [9.454, 3.021, 5.125], [8.693, 0.446, 6.633], [7.525, 7.013, 8.25], [9.75, 8.711, 1.389], [4.377, 1.479, 5.353], [1.856, 3.127, 9.15], [1.113, 5.771, 8.994], [7.462, 8.169, 0.113], [4.752, 2.562, 7.674], [9.48, 5.48, 7.086], [6.026, 4.839, 8.547], [5.414, 4.013, 5.427], [3.256, 9.269, 6.426], [8.849, 9.275, 4.574], [3.933, 0.522, 1.286], [6.684, 9.631, 8.396], [3.142, 2.962, 1.921], [3.21, 7.056, 4.353], [5.688, 6.567, 3.803], [3.559, 5.278, 8.903], [1.605, 7.668, 0.423], [1.781, 0.521, 8.453], [0.679, 4.948, 4.536], [4.052, 8.166, 1.664], [1.448, 6.853, 5.978], [7.358, 6.206, 5.813], [9.874, 1.693, 9.186], [7.312, 2.091, 8.949], [9.859, 7.814, 9.355], [6.854, 9.648, 2.648], [5.709, 2.02, 2.394], [9.175, 4.267, 2.746], [6.788, 1.939, 6.383], [8.189, 1.29, 0.944], [1.913, 4.366, 6.957], [6.207, 9.631, 5.301], [0.802, 4.22, 1.135], [4.916, 2.702, 0.022], [1.861, 8.241, 8.22], [0.815, 7.207, 2.892], [9.188, 8.041, 6.733], [7.753, 1.087, 3.967], [8.767, 3.726, 0.131], [0.676, 9.791, 6.298], [1.268, 1.598, 0.661], [5.213, 7.418, 9.079]], "Si": [[1.876, 9.652, 7.394], [7.351, 9.802, 4.156], [2.153, 4.584, 8.52], [4.919, 5.978, 8.348], [4.449, 2.09, 1.409], [9.475, 9.434, 6.068], [3.466, 9.603, 2.105], [1.124, 1.712, 9.414], [0.913, 8.318, 1.757], [8.983, 7.702, 0.366], [10.197, 3.684, 3.87], [1.55, 2.846, 1.69], [6.693, 8.135, 9.043], [9.579, 4.641, 1.202], [5.216, 2.601, 6.141], [8.373, 6.628, 6.944], [1.032, 7.346, 9.336], [8.564, 2.184, 10.062]]}}, "run_times": ["a learned potential's quench at 7 K/ps in LAMMPS, 4 melts to a run, 4 runs (398 to 403 atoms): 3,020 to 3,591 s each on 4 vCPUs (AMD EPYC, Intel Xeon).", "a learned potential's quench of 6 small cells in LAMMPS (79 atoms): 201 s on 4 vCPUs (Intel Xeon).", "r²SCAN relaxation, 6 runs (79 atoms): 16 to 26 s each on 16 vCPUs (AMD EPYC, Intel Xeon).", "r²SCAN single point, 6 runs (79 atoms): 4 to 8 s each on 16 vCPUs (AMD EPYC, Intel Xeon).", "HSE06 single point, 6 runs (79 atoms): 10 to 20 s each on 16 vCPUs (AMD EPYC, Intel Xeon)."]}